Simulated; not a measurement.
{"property": "ideal shear strength", "host": "In", "host_structure": "body-centred tetragonal", "load": "shear on (0 1 1) along [1 1 -1]", "series": ["Ideal strengths of body-centred tetragonal In", "The ideal strength of body-centred tetragonal crystals in shear on (0 1 1) along [1 1 -1]"], "definition": "The crystal's (0 1 1) planes, whose normal is z, are sheared evenly towards [1 1 -1], which is x, with its atoms and the other five stresses relaxed. The ideal strength is the first peak of the true stress against the engineering strain, along a path that keeps the cell's periodicity and the symmetry that the load leaves. It is an upper bound for a crystal with no defects, and real ones usually fail far below it.", "method": "r²SCAN, PBEsol and RPBE each relaxed the crystal and followed its own path, in VASP 6.6.1 (a patched build), in a cell of 1 atom with 27,000 k-points and Methfessel–Paxton smearing of 0.4 eV. All values are from plane waves to 600 eV and the PAW dataset In_d_GW. Stresses were corrected for the basis's Pulay stress. An optimiser of ours relaxed whatever the load's symmetry leaves free, until what was left should change the stress by about 1% or 0.02 GPa, though a point, even the peak, can be some 6% high where the crystal is about to give way. The highest point was then nudged, within that symmetry, and relaxed again more tightly. A fall of under 2% or 0.12 GPa isn't counted as a peak. The peak is the highest calculated point, so its strain can be off by half a step, and its stress can be about 2% low. The runs had no spin. There is no spin–orbit coupling, zero-point motion or temperature.", "known_errors": "On the cases calculated so far, the main method missed its check against published measurements, most of them taken from abstracts or at second hand: a crystal's lowest limit in shear differed from the stress at an indenter's first pop-in by 38% (1.9 GPa) at the median of 22 crystals, and was the higher in 12, and the order was right in 83% of the pairs whose measurements differ by over 30%. In a sample of cases, a finer k-mesh with less smearing moved most peaks by under 1%, but several metals' by up to 7%. Where a curve pauses, the mesh can also decide whether that pause counts as the first peak, and so change the value severalfold. Single points in a second code, our DFT code, on the same structures gave most peak stresses within 2%, and all over 1 GPa within 6%. A metal's first slope is less certain than its peak. ", "doubts": ["Some of these results are doubtful; see the notes after them."], "peak_stress_GPa": {"r2SCAN": 0.13, "PBEsol": 0.63, "RPBE": 0.46}, "agreement": "The methods span 0.5 GPa, or 123% of their mean size.", "strain_at_the_peak_percent": {"r2SCAN": 4.4, "PBEsol": 28.0, "RPBE": 19.9}, "how_the_path_ends": {"r2SCAN, PBEsol and RPBE": "The stress passes through a smooth peak."}, "earlier_instability": "Whether a distortion that the path forbids sets in earlier wasn't tested.", "peak_stress_over_modulus_under_this_load_r2SCAN": 0.027, "unstrained_crystal": {"space_group": "I4/mmm (139)", "conventional_cell_to_which_the_indices_refer": {"r2SCAN": {"a_ang": 3.227, "c_ang": 5.043}, "PBEsol": {"a_ang": 3.222, "c_ang": 4.916}, "RPBE": {"a_ang": 3.437, "c_ang": 4.865}}, "modulus_under_this_load_from_the_elastic_constants_r2SCAN_GPa": 4.7, "the_same_from_a_parabola_through_the_path's_first_three_points_r2SCAN_GPa": 5.2, "structure_r2SCAN": {"cell_ang": [[-1.87, 0.825, 2.718], [-1.87, -2.841, 0.0], [3.401, 0.0, 0.0]], "atoms_ang": ["In 0.000 0.000 0.000"]}}, "path_r2SCAN": {"columns": ["strain_percent", "stress_GPa", "energy_meV_per_atom", "volume_change_percent", "strain_along_z_percent", "the_In–In_bond_that_stretches_most_ang"], "rows": ["0.0 | 0.0 | 0.0 | 0.0 | 0.0 | 3.227", "1.4 | 0.06 | 0.1 | 0.0 | -0.2 | 3.241", "2.4 | 0.1 | 0.2 | 0.0 | -0.2 | 3.254", "3.0 | 0.11 | 0.3 | 0.0 | -0.1 | 3.262", "3.5 | 0.12 | 0.4 | -0.1 | -0.1 | 3.27", "3.9 | 0.12 | 0.5 | 0.0 | -0.1 | 3.274", "4.4 | 0.13 | 0.6 | 0.0 | -0.1 | 3.281", "4.8 | 0.12 | 0.7 | 0.0 | 0.0 | 3.287"]}, "path_PBEsol_strain_percent_and_stress_GPa": "0.0 0.0; 1.4 0.05; 3.5 0.06; 7.0 -0.02; 10.5 -0.05; 14.0 0.09; 17.5 0.3; 21.0 0.48; 24.5 0.59; 28.0 0.63; 29.8 0.61; 31.5 0.11", "path_RPBE_strain_percent_and_stress_GPa": "0.0 0.0; 1.4 0.02; 3.5 0.03; 7.0 0.11; 10.5 0.24; 14.0 0.36; 17.5 0.44; 19.9 0.46; 20.5 0.46; 21.0 0.45", "at_the_highest_stress_r2SCAN": {"space_group": "P-1 (2)", "stresses_xx_yy_zz_yz_xz_xy_GPa_tension_positive": [0.0, 0.01, 0.0, 0.01, 0.13, 0.0], "bonds_in_the_cell_with_their_lengths_unstrained_and_here_ang": ["1 In–In: 3.23 to 3.28", "1 In–In: 3.23 to 3.27", "3 In–In: 3.40 to 3.38", "1 In–In: 3.40 to 3.35"], "structure": {"cell_ang": [[-1.754, 0.865, 2.717], [-1.802, -2.862, 0.0], [3.378, 0.0, 0.0]], "atoms_ang": ["In 0.000 0.000 0.000"]}}, "notes_on_the_results": {"doubts": ["The peak in r²SCAN, PBEsol and RPBE is under 1.5 GPa. The k-mesh can move a metal's stress by a few tenths of a GPa, so it is rough, and may be a ripple that hides a later peak.", "In PBEsol the structure changes abruptly, or the stress dips, just past 3.5% strain and 0.06 GPa, so its highest stress may be another form's.", "The functionals peak at very different strains, so they may not fail in the same way."]}, "run_times": ["r²SCAN relaxation of the crystal, in VASP (1 atoms): 994 s on 16 vCPUs (AMD EPYC).", "r²SCAN relaxations along the path, in VASP, 13 runs (1 atoms): 1,302 to 11,096 s each on 16 vCPUs (AMD EPYC, Intel Xeon).", "r²SCAN phonons and stiffness of the unstrained crystal, in VASP (32 atoms): 9,486 s on 32 vCPUs (AMD EPYC).", "PBEsol relaxation of the crystal, in VASP (1 atoms): 241 s on 16 vCPUs (AMD EPYC).", "PBEsol relaxations along the path, in VASP, 11 runs (1 atoms): 1,436 to 4,698 s each on 16 vCPUs (AMD EPYC, Intel Xeon).", "RPBE relaxation of the crystal, in VASP (1 atoms): 546 s on 16 vCPUs (AMD EPYC).", "RPBE relaxations along the path, in VASP, 10 runs (1 atoms): 1,231 to 4,910 s each on 16 vCPUs (AMD EPYC)."]}